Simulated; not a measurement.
{"material": "F-43m NbRuSb(110) on R-3m KSmS₂(10-14)", "family": "junctions of semiconductors and insulators", "design": {"substrate": "KSmS2", "film": "NbRuSb", "fit": 1}, "method": "One abrupt interface between two stoichiometric slabs in vacuum, at 0 K, with the film strained to the substrate. Indices are on the axes of each space group's standard setting. Each crystal was relaxed beforehand in r²SCAN+rVV10 in VASP. The learned potential PET-MAD ranked its faces and endings, and with D3 chose the arrangement, and but for magnetic metals and some other magnets set the film's thinning and inner displacements and each slab's far face, which DFT holds as they are. r²SCAN+rVV10 in our DFT code (PAW, 480 eV, dipole correction) relaxed up to 6 Å on each side of the interface, and the same atoms of each slab alone, for up to three pairs of endings. The values are those of the pair with the highest work of separation less the cost of its two cuts, which is the potential's less what the bare slabs gain in DFT. Band edges are those of the unstrained bulk crystals in HSE06, plus any spin–orbit shift from r²SCAN in VASP, lined up by the atoms' potentials in each slab's middle, and followed to the interface along any field there.", "check_against_measurements": {"summary": "The valence offsets were compared with published measurements on 103 pairs, whatever face was measured, and the conduction offsets on 40, many of them derived from measured gaps. They were 0.91 and 0.93 eV off (root mean square). Half of the valence offsets were within 0.38 eV, but 19 missed by over 1 eV, and the worst by 3.9 eV. Sorted afterwards, those with a face that is said to be made neutral by a partly filled plane, or with a warning of a field, did no better than predicting no change, and those with a gap of over 6 eV were about 1.2 eV off. The work and the dipole are unchecked. About a fifth of the library was added after this comparison: most of its magnets, ordered alloys and semimetals, every crystal of over 24 atoms, and those with Pr, Nd or a noble gas.", "properties": {"valence offset": {"bar": "missed, with a mean error in a change of 0.92 eV, against a bar of 0.35 and 1.76 for predicting no change", "least_change_taken_as_resolved": "0.95 eV"}, "conduction offset": {"bar": "missed, with a mean error in a change of 0.70 eV, against a bar of 0.35 and 1.42 for predicting no change", "least_change_taken_as_resolved": "0.95 eV"}}}, "known_limit": "Where our DFT code holds a lanthanide's 4f shell in the core, it uses pslibrary's PAW files with an added f projector. That projector was set by agreement with VASP, so a repeat in VASP isn't wholly independent. Our DFT code often warns that a k-mesh, which is shifted off Γ, lacks the crystal's symmetry. For 107 bulk crystals with that warning, the HSE06 gaps were within 0.1 eV of VASP's. Its effect on the slabs is untested.", "warnings": ["The 4f electrons of Sm are held in the core, as for a trivalent atom, by pslibrary's PAW files with an added f projector that was set by agreement with VASP.", "Nothing tests how far the two crystals would react in time, or whether this interface could be grown. Other faces, endings or oxygen contents can give very different values."], "caution": "Some of these results are doubtful; see the notes after them.", "substrate": {"formula": "KSmS2", "space_group": "R-3m", "lattice_lengths_A": [4.114, 4.114, 21.859], "face": "(10-14)", "cells_in_the_ending": 1, "outer_planes_before_relaxing": "KSmS, S at 0.3 Å, KSmS at 3.1 Å", "on_the_relaxed_bare_face": "each element's outermost atom lies at a depth of 0.0 Å for S, 0.0 Å for K and 0.3 Å for Sm", "hse06_gap_eV": 3.09, "r2scan_rvv10_gap_without_spin_orbit_coupling_eV": 2.55, "spin_orbit_coupling_included": true, "bare_ionisation_energy_eV": 5.37, "bare_electron_affinity_eV": 2.28}, "film": {"formula": "NbRuSb", "space_group": "F-43m", "lattice_lengths_A": [6.15, 6.15, 6.15], "face": "(110)", "cells_in_the_ending": 1, "outer_planes_before_relaxing": "NbRuSb, NbRuSb at 2.2 Å", "on_the_relaxed_bare_face": "each element's outermost atom lies at a depth of 0.0 Å for Sb, 0.4 Å for Nb and 0.4 Å for Ru", "note": "The lattice lengths are the unstrained crystal's, and the bare levels the strained film's.", "hse06_gap_eV": 0.99, "r2scan_rvv10_gap_without_spin_orbit_coupling_eV": 0.56, "spin_orbit_coupling_included": true, "bare_ionisation_energy_eV": 4.67, "bare_electron_affinity_eV": 3.68}, "fit": "4 cells of NbRuSb(110) on 3 of KSmS₂(10-14), with [1-10] along [20-2-1], in 107.4 Å² and 216 atoms; the film is strained by +0.4% and +0.0% in the plane and +0.0% along its normal", "values": {"valence_offset_eV": 1.67, "conduction_offset_eV": -0.43, "work_of_separation_J_per_m2": 0.96, "shortest_distance_across_A": 2.51, "interface_dipole_eV": 0.96, "alignment": "straddling (type I), with the lower conduction edge in NbRuSb and the higher valence edge in NbRuSb"}, "standard_errors": {}, "definitions": {"valence_offset_eV": "The film's valence edge less the substrate's.", "conduction_offset_eV": "The film's conduction edge less the substrate's.", "work_of_separation_J_per_m2": "The energy to part the interface into two relaxed slabs, with the film still strained.", "shortest_distance_across_A": "The shortest distance between an atom of the substrate and one of the film.", "interface_dipole_eV": "How far joining raises the film's levels against the substrate's, from where a common vacuum level puts them."}, "search": ["the learned potential PET-MAD, with D3's dispersion, relaxed 32 placings, and has a work of separation of 1.01 J/m² for this one", "KSmS₂ ends, before relaxing and in one cell of its face, in KSmS, S at 0.3 Å, KSmS at 3.1 Å", "NbRuSb ends, before relaxing and in one cell of its face, in NbRuSb, NbRuSb at 2.2 Å", "the potential has no spin, and was given Y in place of Sm"], "other_endings": [], "bonding": "shortest distance across 2.51 Å (Nb–S, the film's atom first); contacts within 1.17 times their covalent radii and 0.7 Å of both atoms' shortest: Nb–S 3.7 per nm² at 2.51–2.96 Å, Ru–S 0.9 per nm² at 2.61 Å, Ru–Sm 1.9 per nm² at 3.01–3.08 Å, Sb–Sm 1.9 per nm² at 3.10–3.62 Å, Ru–K 2.8 per nm² at 3.13–4.01 Å, Sb–K 2.8 per nm² at 3.53–3.73 Å, Nb–Sm 0.9 per nm² at 3.54 Å", "structure": {"cell_A": [[0.0, 8.698, 0.0], [-12.343, 0.0, 0.0], [0.0, 0.0, 56.0]], "symbols": "S K Sm S S K Sm S S K Sm S S K Sm S S K Sm S S K Sm S S K Sm S S K Sm S S K Sm S S K Sm S S K Sm S S K Sm S S K Sm S S K Sm S S K Sm S S K Sm S S K Sm S S K Sm S S K Sm S S K Sm S S K Sm S Nb Ru Sb Nb Ru Sb Nb Ru Sb Nb Ru Sb Nb Ru Sb Nb Ru Sb Nb Ru Sb Nb Ru Sb Nb Ru Sb Nb Ru Sb Nb Ru Sb Nb Ru Sb Nb Ru Sb Nb Ru Sb Nb Ru Sb Nb Ru Sb Nb Ru Sb Nb Ru Sb Nb Ru Sb Nb Ru Sb Nb Ru Sb Nb Ru Sb Nb Ru Sb Nb Ru Sb Nb Ru Sb Nb Ru Sb Nb Ru Sb Nb Ru Sb Nb Ru Sb Nb Ru Sb Nb Ru Sb Nb Ru Sb Nb Ru Sb Nb Ru Sb Nb Ru Sb Nb Ru Sb Nb Ru Sb Nb Ru Sb Nb Ru Sb Nb Ru Sb Nb Ru Sb Nb Ru Sb Nb Ru Sb Nb Ru Sb", "substrate_atoms": 84, "positions_from_the_learned_potential_A": [[-6.17, 8.33, 6.76], [-8.22, 5.79, 6.79], [-8.23, 1.36, 7.14], [-6.17, 3.27, 7.11], [-4.11, 1.49, 9.77], [-6.17, 7.68, 9.84], [-6.17, 3.39, 9.85], [-8.23, 5.24, 10.03], [-6.17, 3.34, 12.61], [-8.23, 0.91, 12.78], [-8.23, 5.26, 12.78], [-6.17, 7.18, 12.95], [-4.11, 5.29, 15.6], [-6.17, 2.86, 15.76], [-6.17, 7.21, 15.76], [-8.23, 0.43, 15.93], [-6.17, 7.24, 18.58], [-8.23, 4.81, 18.75], [-8.23, 0.46, 18.75], [-6.17, 2.38, 18.91], [-4.09, 0.47, 21.54], [-6.19, 6.68, 21.82], [-6.2, 2.3, 21.75], [-8.16, 4.18, 21.81], [-6.36, 2.23, 24.57], [-8.46, 8.62, 24.71], [-4.06, 4.14, 24.88], [-6.43, 5.73, 25.28], [-2.06, 8.33, 6.76], [-4.11, 5.79, 6.79], [-4.11, 1.36, 7.14], [-2.06, 3.27, 7.11], [-0.0, 1.49, 9.77], [-2.06, 7.68, 9.84], [-2.06, 3.39, 9.85], [-4.12, 5.24, 10.03], [-2.06, 3.34, 12.61], [-4.11, 0.91, 12.78], [-4.11, 5.26, 12.78], [-2.06, 7.18, 12.95], [-0.0, 5.29, 15.6], [-2.06, 2.86, 15.76], [-2.06, 7.21, 15.76], [-4.11, 0.43, 15.93], [-2.06, 7.24, 18.58], [-4.11, 4.81, 18.75], [-4.11, 0.46, 18.75], [-2.06, 2.38, 18.91], [-0.03, 0.48, 21.45], [-2.05, 6.69, 21.75], [-2.02, 2.36, 21.69], [-4.11, 4.17, 22.13], [-1.79, 2.41, 24.74], [-3.97, 0.02, 24.68], [-12.15, 4.35, 24.56], [-1.86, 6.17, 25.01], [-10.28, 8.33, 6.76], [-12.34, 5.79, 6.79], [-12.34, 1.36, 7.14], [-10.29, 3.27, 7.11], [-8.23, 1.49, 9.77], [-10.29, 7.68, 9.84], [-10.29, 3.39, 9.85], [-0.0, 5.24, 10.03], [-10.29, 3.34, 12.61], [-12.34, 0.91, 12.78], [-12.34, 5.26, 12.78], [-10.29, 7.18, 12.95], [-8.23, 5.29, 15.6], [-10.29, 2.86, 15.76], [-10.29, 7.21, 15.76], [-12.34, 0.43, 15.93], [-10.29, 7.24, 18.58], [-12.34, 4.81, 18.75], [-12.34, 0.46, 18.75], [-10.29, 2.38, 18.91], [-8.23, 0.45, 21.48], [-10.27, 6.67, 21.47], [-10.3, 2.37, 21.56], [-0.07, 4.22, 21.79], [-10.37, 2.31, 24.14], [-12.15, 8.56, 24.43], [-8.41, 4.08, 24.53], [-10.16, 6.06, 24.25], [-1.02, 6.7, 48.94], [-11.88, 4.53, 48.92], [-10.22, 2.35, 49.24], [-10.35, 4.53, 46.98], [-8.74, 6.7, 46.92], [-1.09, 4.53, 46.86], [-1.06, 2.35, 44.72], [-11.87, 4.53, 44.72], [-10.33, 6.7, 44.77], [-10.33, 4.53, 42.58], [-8.79, 2.35, 42.58], [-1.08, 4.53, 42.58], [-1.08, 2.35, 40.4], [-11.88, 4.53, 40.4], [-10.33, 2.35, 40.41], [-10.33, 4.53, 38.23], [-8.79, 2.35, 38.23], [-1.08, 4.53, 38.23], [-1.08, 2.35, 36.06], [-11.88, 4.53, 36.06], [-10.33, 2.35, 36.06], [-10.33, 4.53, 33.88], [-8.79, 2.35, 33.88], [-1.08, 4.53, 33.88], [-1.07, 2.34, 31.72], [-11.87, 4.52, 31.73], [-10.33, 2.35, 31.7], [-10.3, 4.52, 29.54], [-8.75, 2.39, 29.56], [-1.08, 4.5, 29.57], [-0.99, 2.33, 27.31], [-11.9, 4.46, 27.5], [-10.16, 2.36, 27.24], [-7.19, 6.7, 48.94], [-5.71, 4.53, 48.92], [-4.05, 2.35, 49.24], [-4.18, 4.53, 46.98], [-2.57, 6.7, 46.92], [-7.26, 4.53, 46.86], [-7.24, 2.35, 44.72], [-5.7, 4.53, 44.72], [-4.15, 6.7, 44.77], [-4.16, 4.53, 42.58], [-2.62, 2.35, 42.58], [-7.25, 4.53, 42.58], [-7.25, 2.35, 40.4], [-5.7, 4.53, 40.4], [-4.16, 2.35, 40.41], [-4.16, 4.53, 38.23], [-2.62, 2.35, 38.23], [-7.25, 4.53, 38.23], [-7.25, 2.35, 36.06], [-5.7, 4.53, 36.06], [-4.16, 2.35, 36.06], [-4.16, 4.53, 33.88], [-2.62, 2.35, 33.88], [-7.25, 4.53, 33.88], [-7.25, 2.37, 31.73], [-5.69, 4.53, 31.73], [-4.16, 2.36, 31.72], [-4.16, 4.53, 29.55], [-2.59, 2.35, 29.56], [-7.23, 4.53, 29.58], [-7.08, 2.39, 27.4], [-5.73, 4.56, 27.4], [-4.08, 2.35, 27.39], [-1.02, 2.35, 48.94], [-11.88, 0.18, 48.92], [-10.22, 6.7, 49.24], [-10.35, 0.18, 46.98], [-8.74, 2.35, 46.92], [-1.09, 0.18, 46.86], [-1.06, 6.7, 44.72], [-11.87, 0.18, 44.72], [-10.33, 2.35, 44.77], [-10.33, 0.18, 42.58], [-8.79, 6.7, 42.58], [-1.08, 0.18, 42.58], [-1.08, 6.7, 40.4], [-11.88, 0.18, 40.4], [-10.33, 6.7, 40.41], [-10.33, 0.18, 38.23], [-8.79, 6.7, 38.23], [-1.08, 0.18, 38.23], [-1.08, 6.7, 36.06], [-11.88, 0.18, 36.06], [-10.33, 6.7, 36.06], [-10.33, 0.18, 33.88], [-8.79, 6.7, 33.88], [-1.08, 0.18, 33.88], [-1.07, 6.7, 31.71], [-11.89, 0.18, 31.71], [-10.34, 6.71, 31.71], [-10.35, 0.2, 29.5], [-8.76, 6.7, 29.57], [-1.1, 0.16, 29.52], [-0.99, 6.58, 27.36], [-11.85, 0.17, 27.51], [-10.24, 6.67, 27.28], [-7.19, 2.35, 48.94], [-5.71, 0.18, 48.92], [-4.05, 6.7, 49.24], [-4.18, 0.18, 46.98], [-2.57, 2.35, 46.92], [-7.26, 0.18, 46.86], [-7.24, 6.7, 44.72], [-5.7, 0.18, 44.72], [-4.15, 2.35, 44.77], [-4.16, 0.18, 42.58], [-2.62, 6.7, 42.58], [-7.25, 0.18, 42.58], [-7.25, 6.7, 40.4], [-5.7, 0.18, 40.4], [-4.16, 6.7, 40.41], [-4.16, 0.18, 38.23], [-2.62, 6.7, 38.23], [-7.25, 0.18, 38.23], [-7.25, 6.7, 36.06], [-5.7, 0.18, 36.06], [-4.16, 6.7, 36.06], [-4.16, 0.18, 33.88], [-2.62, 6.7, 33.88], [-7.25, 0.18, 33.88], [-7.25, 6.71, 31.73], [-5.7, 0.18, 31.74], [-4.15, 6.7, 31.72], [-4.18, 0.19, 29.59], [-2.58, 6.67, 29.57], [-7.3, 0.22, 29.62], [-7.16, 6.76, 27.55], [-5.73, 0.23, 27.58], [-4.11, 6.77, 27.45]], "relaxed_positions_A": [[-6.17, 8.33, 6.76], [-8.22, 5.79, 6.79], [-8.23, 1.36, 7.14], [-6.17, 3.27, 7.11], [-4.11, 1.49, 9.77], [-6.17, 7.68, 9.84], [-6.17, 3.39, 9.85], [-8.23, 5.24, 10.03], [-6.17, 3.34, 12.61], [-8.23, 0.91, 12.78], [-8.23, 5.26, 12.78], [-6.17, 7.18, 12.95], [-4.11, 5.29, 15.6], [-6.17, 2.86, 15.76], [-6.17, 7.21, 15.76], [-8.23, 0.43, 15.93], [-6.17, 7.24, 18.58], [-8.23, 4.81, 18.75], [-8.23, 0.46, 18.75], [-6.17, 2.38, 18.91], [-4.1, 0.45, 21.61], [-6.21, 6.7, 21.87], [-6.21, 2.34, 21.82], [-8.17, 4.26, 21.92], [-6.36, 2.24, 24.71], [-8.45, 8.67, 24.76], [-4.1, 4.14, 24.95], [-6.32, 5.93, 25.27], [-2.06, 8.33, 6.76], [-4.11, 5.79, 6.79], [-4.11, 1.36, 7.14], [-2.06, 3.27, 7.11], [-0.0, 1.49, 9.77], [-2.06, 7.68, 9.84], [-2.06, 3.39, 9.85], [-4.12, 5.24, 10.03], [-2.06, 3.34, 12.61], [-4.11, 0.91, 12.78], [-4.11, 5.26, 12.78], [-2.06, 7.18, 12.95], [0.0, 5.29, 15.6], [-2.06, 2.86, 15.76], [-2.06, 7.21, 15.76], [-4.11, 0.43, 15.93], [-2.06, 7.24, 18.58], [-4.11, 4.81, 18.75], [-4.11, 0.46, 18.75], [-2.06, 2.38, 18.91], [-0.02, 0.46, 21.52], [-2.07, 6.72, 21.77], [-2.03, 2.38, 21.75], [-4.12, 4.25, 22.14], [-1.78, 2.39, 24.82], [-4.02, 0.02, 24.73], [-12.18, 4.43, 24.63], [-1.97, 6.29, 25.27], [-10.28, 8.33, 6.76], [-12.34, 5.79, 6.79], [-12.34, 1.36, 7.14], [-10.29, 3.27, 7.11], [-8.23, 1.49, 9.77], [-10.29, 7.68, 9.84], [-10.29, 3.39, 9.85], [-0.0, 5.24, 10.03], [-10.29, 3.34, 12.61], [-12.34, 0.91, 12.78], [-12.34, 5.26, 12.78], [-10.29, 7.18, 12.95], [-8.23, 5.29, 15.6], [-10.29, 2.86, 15.76], [-10.29, 7.21, 15.76], [-12.34, 0.43, 15.93], [-10.29, 7.24, 18.58], [-12.34, 4.81, 18.75], [-12.34, 0.46, 18.75], [-10.29, 2.38, 18.91], [-8.24, 0.45, 21.55], [-10.27, 6.69, 21.48], [-10.28, 2.42, 21.64], [-0.08, 4.31, 21.81], [-10.39, 2.36, 24.28], [-12.18, 8.63, 24.52], [-8.43, 4.24, 24.78], [-10.24, 6.23, 24.28], [-0.97, 6.73, 49.07], [-11.83, 4.56, 49.05], [-10.17, 2.38, 49.36], [-10.3, 4.56, 47.11], [-8.69, 6.73, 47.05], [-1.04, 4.56, 46.98], [-1.01, 2.38, 44.85], [-11.82, 4.55, 44.85], [-10.27, 6.73, 44.89], [-10.28, 4.56, 42.7], [-8.74, 2.38, 42.7], [-1.03, 4.56, 42.7], [-1.03, 2.38, 40.53], [-11.82, 4.55, 40.53], [-10.28, 2.38, 40.53], [-10.28, 4.56, 38.36], [-8.74, 2.38, 38.36], [-1.03, 4.56, 38.36], [-1.03, 2.38, 36.18], [-11.82, 4.55, 36.18], [-10.28, 2.38, 36.18], [-10.28, 4.56, 34.01], [-8.74, 2.38, 34.01], [-1.03, 4.56, 34.01], [-1.03, 2.37, 31.84], [-11.83, 4.55, 31.85], [-10.28, 2.37, 31.83], [-10.29, 4.55, 29.66], [-8.71, 2.4, 29.67], [-1.07, 4.52, 29.72], [-0.99, 2.37, 27.38], [-11.89, 4.48, 27.63], [-10.15, 2.4, 27.39], [-7.14, 6.73, 49.07], [-5.66, 4.56, 49.05], [-4.0, 2.38, 49.36], [-4.13, 4.56, 47.11], [-2.52, 6.73, 47.05], [-7.21, 4.56, 46.98], [-7.18, 2.38, 44.85], [-5.65, 4.55, 44.85], [-4.1, 6.73, 44.89], [-4.11, 4.56, 42.7], [-2.57, 2.38, 42.7], [-7.2, 4.56, 42.7], [-7.2, 2.38, 40.53], [-5.65, 4.55, 40.53], [-4.11, 2.38, 40.53], [-4.11, 4.56, 38.36], [-2.57, 2.38, 38.36], [-7.2, 4.56, 38.36], [-7.2, 2.38, 36.18], [-5.65, 4.55, 36.18], [-4.11, 2.38, 36.18], [-4.11, 4.56, 34.01], [-2.57, 2.38, 34.01], [-7.2, 4.56, 34.01], [-7.2, 2.38, 31.85], [-5.65, 4.56, 31.84], [-4.11, 2.38, 31.86], [-4.14, 4.54, 29.66], [-2.58, 2.38, 29.69], [-7.21, 4.56, 29.7], [-7.15, 2.43, 27.55], [-5.78, 4.66, 27.48], [-4.11, 2.44, 27.54], [-0.97, 2.38, 49.07], [-11.83, 0.21, 49.05], [-10.17, 6.73, 49.36], [-10.3, 0.21, 47.11], [-8.69, 2.38, 47.05], [-1.04, 0.21, 46.98], [-1.01, 6.73, 44.85], [-11.82, 0.21, 44.85], [-10.27, 2.38, 44.89], [-10.28, 0.21, 42.7], [-8.74, 6.73, 42.7], [-1.03, 0.21, 42.7], [-1.03, 6.73, 40.53], [-11.82, 0.21, 40.53], [-10.28, 6.73, 40.53], [-10.28, 0.21, 38.36], [-8.74, 6.73, 38.36], [-1.03, 0.21, 38.36], [-1.03, 6.73, 36.18], [-11.82, 0.21, 36.18], [-10.28, 6.73, 36.18], [-10.28, 0.21, 34.01], [-8.74, 6.73, 34.01], [-1.03, 0.21, 34.01], [-1.02, 6.73, 31.84], [-11.84, 0.2, 31.83], [-10.29, 6.73, 31.84], [-10.32, 0.21, 29.6], [-8.72, 6.73, 29.69], [-1.08, 0.2, 29.66], [-0.91, 6.62, 27.51], [-11.82, 0.19, 27.62], [-10.19, 6.66, 27.39], [-7.14, 2.38, 49.07], [-5.66, 0.21, 49.05], [-4.0, 6.73, 49.36], [-4.13, 0.21, 47.11], [-2.52, 2.38, 47.05], [-7.21, 0.21, 46.98], [-7.18, 6.73, 44.85], [-5.65, 0.21, 44.85], [-4.1, 2.38, 44.89], [-4.11, 0.21, 42.7], [-2.57, 6.73, 42.7], [-7.2, 0.21, 42.7], [-7.2, 6.73, 40.53], [-5.65, 0.21, 40.53], [-4.11, 6.73, 40.53], [-4.11, 0.21, 38.36], [-2.57, 6.73, 38.36], [-7.2, 0.21, 38.36], [-7.2, 6.73, 36.18], [-5.65, 0.21, 36.18], [-4.11, 6.73, 36.18], [-4.11, 0.21, 34.01], [-2.57, 6.73, 34.01], [-7.2, 0.21, 34.01], [-7.2, 6.74, 31.85], [-5.66, 0.22, 31.85], [-4.11, 6.74, 31.84], [-4.15, 0.24, 29.67], [-2.56, 6.7, 29.65], [-7.25, 0.22, 29.71], [-7.25, 6.76, 27.59], [-5.67, 0.26, 27.64], [-4.22, 6.77, 27.67]], "largest_force_eV_per_A": 0.045}, "notes_on_the_results": {"warnings": ["Alone, the slab of NbRuSb has states deep in its gap, as a face that isn't fully reconstructed does. Its bare levels, the dipole and the work may therefore be far from a real surface's, and so may the line-up where the crystals hardly bond."]}, "run_times": ["structure search with the learned potential PET-MAD and D3 (216 atoms): 210 s on 16 vCPUs (Intel Xeon).", "r²SCAN+rVV10 potentials and edges of a bulk crystal in our DFT code, 2 runs (3 to 4 atoms): 5 to 7 s each on 16 vCPUs (AMD EPYC, Intel Xeon).", "HSE06 band edges of a bulk crystal in our DFT code (4 atoms): 26 s on 16 vCPUs (Intel Xeon).", "HSE06 band edges of a bulk crystal in our DFT code (3 atoms): 9 s on 16 vCPUs (AMD EPYC).", "r²SCAN+rVV10 relaxation of a slab in our DFT code, 3 runs (84 to 216 atoms): 145 to 2,240 s each on 16 vCPUs (AMD EPYC, Intel Xeon).", "r²SCAN+rVV10 single point of a slab in our DFT code (216 atoms): 294 s on 60 vCPUs (Intel Xeon).", "r²SCAN+rVV10 single point of a slab in our DFT code, 2 runs (84 to 132 atoms): 105 to 121 s each on 16 vCPUs (Intel Xeon)."]}